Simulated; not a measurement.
{"material": "C2/m CuAl(001) on P4/nmm PrOI(001)", "family": "metals on semiconductors and insulators", "design": {"substrate": "PrOI", "film": "CuAl", "fit": 1}, "method": "One abrupt interface between two stoichiometric slabs in vacuum, at 0 K, with the film strained to the substrate. Indices are on the axes of each space group's standard setting. Each crystal was relaxed beforehand in r²SCAN+rVV10 in VASP. The learned potential PET-MAD ranked its faces and endings, and with D3 chose the arrangement, and but for magnetic metals and some other magnets set the film's thinning and inner displacements and each slab's far face, which DFT holds as they are. r²SCAN+rVV10 in our DFT code (PAW, 480 eV, dipole correction) relaxed up to 6 Å on each side of the interface, and the same atoms of each slab alone, for up to three pairs of endings. The values are those of the pair with the highest work of separation less the cost of its two cuts, which is the potential's less what the bare slabs gain in DFT. Band edges are those of the unstrained bulk crystals in HSE06, plus any spin–orbit shift from r²SCAN in VASP, lined up by the atoms' potentials in each slab's middle, and followed to the interface along any field there.", "check_against_measurements": {"summary": "The barriers were compared with published measurements on 249 pairs, whatever face was measured and with a pair's two barriers related by its measured gap, and were 0.45 eV off for electrons and 0.53 for holes (root mean square), with the largest misses on wide gaps. Their differences between two substrates under one metal beat predicting none, though for electrons only narrowly without the gaps of over 5 eV, but those between two metals on one substrate didn't: they were 0.44 eV off against 0.38, though 70% of those measured at 0.2 eV or more had the right sign. The works were compared with those of 62 pairs, mostly from liquid drops on ceramics or glass and then raised by 28% (the median by which the solid metals' calculated surface energies exceed their liquids' measured surface tensions), and were 0.76 J/m² too high on average, most of all on nitrides, SiC and diamond, and their differences were worse than predicting none (1.04 against 0.54 J/m²). The dipole is unchecked. Where two metals' barriers were calculated to differ by 0.65 eV or more, the measured difference was typically a third of that, so a ranking of metals is the calculation's, and may not hold in real contacts. The 25 electron barriers that were calculated at 0.6 eV or less, with 1.5 eV or more for holes, were 0.5 eV too low on average. About a fifth of the library was added after this comparison: most of its magnets, ordered alloys and semimetals, every crystal of over 24 atoms, and those with Pr, Nd or a noble gas. Eleven electron barriers with those metals, seven of them Cr's, were then 0.77 eV off, or 0.43 without Cr on BN, which was 2.2 eV too low. Three more were stopped unfinished.", "properties": {"electron barrier": {"bar": "missed, with an error in a change of substrate of 0.63 eV, against a bar of 0.40 and 1.31 for predicting no change", "least_change_taken_as_resolved": "0.65 eV"}, "hole barrier": {"bar": "missed, with an error in a change of substrate of 0.80 eV, against a bar of 0.40 and 1.71 for predicting no change", "least_change_taken_as_resolved": "0.8 eV"}}, "failed": {"a barrier's change between two metals on one substrate": "an error of 0.44 eV, against a bar of 0.40 and 0.38 for predicting no change", "work of separation": "an error in a change of 1.04 J/m², against a bar of 0.45 and 0.54 for predicting no change"}}, "known_limit": "Against measurements of liquid metals on crystals with a gap, this method's works of separation did worse than predicting no change. They are those of ideal, clean faces, and can be many times the measured ones, above all on diamond, SiC and nitrides.", "warnings": ["The 4f electrons of Pr are held in the core, as for a trivalent atom, by pslibrary's PAW files with an added f projector that was set by agreement with VASP.", "In real PrOI, 4f levels can lie inside this gap, which may then be narrower by over 1 eV, with a higher valence edge, and neither code has them.", "Nothing tests how far the two crystals would react in time, or whether this interface could be grown. Other faces, endings or oxygen contents can give very different values."], "substrate": {"formula": "PrOI", "space_group": "P4/nmm", "lattice_lengths_A": [4.105, 4.105, 9.232], "face": "(001)", "cells_in_the_ending": 1, "outer_planes_before_relaxing": "I, Pr at 1.9 Å", "on_the_relaxed_bare_face": "each element's outermost atom lies at a depth of 0.0 Å for I, 1.9 Å for Pr and 3.1 Å for O", "hse06_gap_eV": 4.32, "r2scan_rvv10_gap_without_spin_orbit_coupling_eV": 4.03, "spin_orbit_coupling_included": true, "bare_ionisation_energy_eV": 6.77, "bare_electron_affinity_eV": 2.45}, "film": {"formula": "CuAl", "space_group": "C2/m", "lattice_lengths_A": [11.932, 4.062, 6.834], "face": "(001)", "cells_in_the_ending": 1, "outer_planes_before_relaxing": "Cu₂, Al₂ at 1.4 Å, Al at 1.7 Å, Cu₂ at 3.0 Å", "on_the_relaxed_bare_face": "each element's outermost atom lies at a depth of 0.0 Å for Cu and 1.0 Å for Al", "note": "The lattice lengths are the unstrained crystal's, and the bare levels the strained film's.", "bare_work_function_eV": 4.46}, "fit": "2 cells of CuAl(001) on 3 of PrOI(001), with [010] along [100], in 50.5 Å² and 96 atoms; the film is strained by +3.2% and +1.1% in the plane and −1.6% along its normal", "values": {"electron_barrier_eV": 1.26, "hole_barrier_eV": 3.06, "work_of_separation_J_per_m2": 0.39, "shortest_distance_across_A": 2.93, "interface_dipole_eV": 0.76}, "standard_errors": {}, "definitions": {"electron_barrier_eV": "The substrate's conduction edge less the Fermi level.", "hole_barrier_eV": "The Fermi level less the substrate's valence edge.", "work_of_separation_J_per_m2": "The energy to part the interface into two relaxed slabs, with the film still strained.", "shortest_distance_across_A": "The shortest distance between an atom of the substrate and one of the film.", "interface_dipole_eV": "How far joining raises the film's levels against the substrate's, from where a common vacuum level puts them."}, "search": ["the learned potential PET-MAD, with D3's dispersion, relaxed 30 placings of 3 pairs of endings, and has a work of separation of 0.58 J/m² for this one", "PrOI ends, before relaxing and in one cell of its face, in I, Pr at 1.9 Å", "CuAl ends, before relaxing and in one cell of its face, in Cu₂, Al₂ at 1.4 Å, Al at 1.7 Å, Cu₂ at 3.0 Å", "the potential has no spin, and was given La in place of Pr"], "other_endings": ["in the same DFT with CuAl ending in CuAl₂, Cu₂ at 1.3 Å, Al₂ at 2.7 Å, which ranks 0.12 J/m² behind: electron barrier 0.98 eV, hole barrier 3.34 eV, dipole +0.61 eV and work of separation 0.27 J/m², with a bare work function of 4.04 eV for CuAl and Cu–I nearest across (its joined cell's furthest atom, of Al, moved 0.37 Å)", "in the same DFT with CuAl ending in Cu₂, CuAl₂ at 1.3 Å, Cu₂ at 2.7 Å, which ranks 0.19 J/m² behind: electron barrier 1.40 eV, hole barrier 2.92 eV, dipole +0.98 eV and work of separation 0.34 J/m², with a bare work function of 4.82 eV for CuAl and Cu–I nearest across (its joined cell's furthest atom, of Cu, moved 0.33 Å)"], "bonding": "shortest distance across 2.93 Å (Cu–I, the film's atom first); contacts within 1.17 times their covalent radii and 0.7 Å of both atoms' shortest: Cu–I 7.9 per nm² at 2.93–3.13 Å", "structure": {"cell_A": [[4.105, 0.0, 0.0], [0.0, 12.314, 0.0], [0.0, 0.0, 46.08]], "symbols": "I Pr O O Pr I I Pr O O Pr I I Pr O O Pr I I Pr O O Pr I I Pr O O Pr I I Pr O O Pr I Al Cu Al Cu Cu Al Al Al Cu Cu Al Cu Al Cu Cu Al Al Al Cu Cu Al Cu Al Cu Cu Al Al Al Cu Cu Al Cu Al Cu Cu Al Al Al Cu Cu Al Cu Al Cu Cu Al Al Al Cu Cu Al Cu Al Cu Cu Al Al Al Cu Cu", "substrate_atoms": 36, "positions_from_the_learned_potential_A": [[2.05, 12.31, 6.53], [0.0, 2.05, 8.46], [0.0, 12.31, 9.67], [2.06, 2.05, 9.67], [2.05, 0.0, 10.89], [0.0, 2.05, 12.77], [2.05, 0.0, 15.89], [0.0, 2.05, 17.77], [0.01, 12.31, 19.03], [2.05, 2.04, 19.02], [2.06, 12.3, 20.19], [0.01, 2.09, 22.11], [2.05, 4.1, 6.53], [0.0, 6.15, 8.46], [0.0, 4.1, 9.67], [2.06, 6.15, 9.67], [2.05, 4.1, 10.89], [0.0, 6.16, 12.77], [2.05, 4.1, 15.89], [0.0, 6.16, 17.77], [4.1, 4.1, 19.01], [2.05, 6.15, 19.0], [2.05, 4.11, 20.17], [4.01, 6.16, 22.08], [2.05, 8.21, 6.53], [0.0, 10.26, 8.46], [0.0, 8.21, 9.67], [2.06, 10.26, 9.67], [2.05, 8.21, 10.89], [0.0, 10.26, 12.77], [2.05, 8.21, 15.89], [0.0, 10.26, 17.77], [0.0, 8.21, 19.0], [2.06, 10.27, 19.01], [2.05, 8.21, 20.19], [0.11, 10.2, 22.17], [3.18, 9.44, 39.55], [1.13, 10.84, 39.54], [1.13, 6.07, 39.36], [1.13, 8.57, 38.45], [3.18, 6.99, 38.39], [1.13, 10.97, 37.1], [3.18, 8.87, 36.85], [1.13, 6.86, 36.61], [3.18, 10.83, 35.44], [1.13, 9.17, 35.39], [3.18, 5.44, 34.16], [1.13, 6.89, 34.13], [3.18, 8.35, 34.09], [3.18, 10.76, 32.87], [1.13, 9.1, 32.79], [1.13, 6.93, 31.59], [1.13, 11.04, 31.36], [3.18, 8.98, 31.14], [3.18, 6.81, 29.94], [1.13, 5.15, 29.85], [1.13, 7.56, 28.62], [3.18, 9.02, 28.6], [1.13, 10.48, 28.57], [3.18, 6.8, 27.34], [1.13, 5.14, 27.35], [3.16, 9.17, 26.03], [1.14, 6.89, 25.72], [1.13, 11.11, 25.68], [1.1, 8.97, 24.55], [3.18, 7.27, 24.51], [1.13, 3.29, 39.55], [3.18, 4.69, 39.54], [3.18, 12.22, 39.36], [3.18, 2.41, 38.45], [1.13, 0.84, 38.39], [3.18, 4.81, 37.1], [1.13, 2.71, 36.85], [3.18, 0.7, 36.61], [1.13, 4.67, 35.44], [3.18, 3.01, 35.39], [1.13, 11.59, 34.16], [3.18, 0.73, 34.13], [1.13, 2.19, 34.09], [1.13, 4.6, 32.87], [3.18, 2.95, 32.79], [3.18, 0.78, 31.59], [3.18, 4.88, 31.36], [1.13, 2.82, 31.14], [1.13, 0.65, 29.94], [3.18, 11.31, 29.85], [3.18, 1.42, 28.64], [1.13, 2.88, 28.62], [3.18, 4.34, 28.55], [1.12, 0.62, 27.4], [3.18, 11.26, 27.36], [1.12, 3.02, 26.08], [3.18, 0.69, 25.76], [3.17, 4.96, 25.66], [3.17, 2.78, 24.63], [1.14, 1.1, 24.6]], "relaxed_positions_A": [[2.05, 12.31, 6.53], [0.0, 2.05, 8.46], [0.0, 12.31, 9.67], [2.06, 2.05, 9.67], [2.05, 0.0, 10.89], [0.0, 2.05, 12.77], [2.05, 0.0, 15.89], [0.0, 2.05, 17.77], [0.0, 12.31, 18.96], [2.05, 2.05, 18.95], [2.06, 12.31, 20.14], [-0.01, 2.1, 22.0], [2.05, 4.1, 6.53], [0.0, 6.15, 8.46], [0.0, 4.1, 9.67], [2.06, 6.15, 9.67], [2.05, 4.1, 10.89], [0.0, 6.16, 12.77], [2.05, 4.1, 15.89], [0.0, 6.16, 17.77], [4.1, 4.1, 18.94], [2.05, 6.16, 18.93], [2.05, 4.12, 20.12], [4.05, 6.17, 21.95], [2.05, 8.21, 6.53], [0.0, 10.26, 8.46], [0.0, 8.21, 9.67], [2.06, 10.26, 9.67], [2.05, 8.21, 10.89], [0.0, 10.26, 12.77], [2.05, 8.21, 15.89], [0.0, 10.26, 17.77], [0.0, 8.22, 18.94], [2.06, 10.27, 18.95], [2.05, 8.21, 20.13], [0.08, 10.23, 22.03], [3.19, 9.43, 39.63], [1.13, 10.84, 39.61], [1.13, 6.06, 39.44], [1.13, 8.56, 38.52], [3.19, 6.99, 38.46], [1.13, 10.96, 37.17], [3.19, 8.86, 36.93], [1.14, 6.85, 36.69], [3.18, 10.82, 35.51], [1.13, 9.16, 35.46], [3.19, 5.43, 34.24], [1.13, 6.88, 34.2], [3.19, 8.34, 34.16], [3.19, 10.75, 32.95], [1.14, 9.1, 32.86], [1.13, 6.93, 31.67], [1.13, 11.03, 31.44], [3.19, 8.97, 31.22], [3.19, 6.8, 30.01], [1.13, 5.14, 29.93], [1.13, 7.53, 28.67], [3.19, 9.0, 28.66], [1.13, 10.47, 28.63], [3.18, 6.79, 27.41], [1.13, 5.12, 27.43], [3.18, 9.19, 26.08], [1.13, 6.78, 25.75], [1.14, 11.11, 25.7], [1.12, 8.9, 24.66], [3.18, 7.28, 24.62], [1.13, 3.28, 39.63], [3.18, 4.68, 39.61], [3.19, 12.22, 39.44], [3.19, 2.4, 38.52], [1.13, 0.83, 38.46], [3.19, 4.8, 37.17], [1.14, 2.71, 36.93], [3.19, 0.69, 36.69], [1.13, 4.67, 35.51], [3.19, 3.0, 35.46], [1.13, 11.59, 34.24], [3.19, 0.73, 34.2], [1.14, 2.18, 34.16], [1.13, 4.6, 32.95], [3.19, 2.94, 32.86], [3.18, 0.77, 31.67], [3.19, 4.87, 31.44], [1.14, 2.81, 31.22], [1.13, 0.64, 30.01], [3.19, 11.3, 29.93], [3.19, 1.39, 28.69], [1.13, 2.85, 28.67], [3.19, 4.33, 28.6], [1.14, 0.62, 27.45], [3.18, 11.26, 27.43], [1.14, 3.05, 26.11], [3.19, 0.59, 25.75], [3.18, 4.95, 25.69], [3.19, 2.72, 24.71], [1.15, 1.12, 24.7]], "largest_force_eV_per_A": 0.077}, "run_times": ["structure search with the learned potential PET-MAD and D3 (96 atoms): 128 s on 16 vCPUs (Intel Xeon).", "r²SCAN+rVV10 potentials and edges of a bulk crystal in our DFT code (6 atoms): 8 s on 16 vCPUs (Intel Xeon).", "HSE06 band edges of a bulk crystal in our DFT code (6 atoms): 26 s on 16 vCPUs (AMD EPYC).", "r²SCAN+rVV10 relaxation of a slab in our DFT code, 7 runs (36 to 96 atoms): 63 to 466 s each on 16 vCPUs (AMD EPYC).", "r²SCAN+rVV10 single point of a slab in our DFT code, 7 runs (36 to 96 atoms): 34 to 308 s each on 16 vCPUs (AMD EPYC, Intel Xeon)."]}